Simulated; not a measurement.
{"property": "nucleation of a metal on a surface: a small cluster, flat against heaped", "metal": "Mo", "atoms": 3, "substrate": "Rh(111)", "series": ["Mo clusters on Rh(111), by the number of atoms", "Clusters of 3 atoms on Rh(111), by the metal", "Clusters of 3 Mo atoms, by the substrate"], "slab": "The slab was cut from the bulk crystal, and its lowest 32 atoms are held. Its cell has 64 atoms.", "method": "Plane-wave PAW DFT, with a dipole correction, a 3×3 k-mesh and 0.15 eV of Gaussian smearing, from which the energies are extrapolated to none. PBEsol (cutoff 420 eV) chose the structures. r²SCAN+rVV10 (450 eV) and RPBE (420 eV) relaxed those again wherever they give a value, with no wider search. Each of these has its own lattice constant. In the DFT code each final energy had a search for lower electronic states with collinear spins, which doesn't try every magnetic order. There is no spin–orbit, zero-point or thermal term, and no vibrations were calculated. The free atom is in each method's lowest state, which needn't be the real atom's.", "search": "The learned potentials PET-MAD-S v1.6.0 and PET-OMat-S v1.0.0 (with D3) relaxed 200 random, grown and altered starts, and any that split or came within 4.3 Å of its periodic image was dropped. PBEsol at 420 eV on a 2×2 k-mesh shifted off Γ began to relax 4 of their low structures, and went on with 1, of which 1 had the full settings. A potential also chose some of the relaxations' steps, but every structure here ends on DFT's own forces (at most 0.06 eV/Å, or 0.08 in the other relaxed methods).", "definitions": "A cluster is heaped if an atom sits on top of others, or stands over 1.2 Å above one and clearly further from the slab, so an upright one counts. Any other is called flat, and can be tilted, puckered or even three-dimensional. Either may be a saddle. One under which a bond of the slab has parted counts apart, as reacted. Reactions, alloying and defects weren't searched for. But for their difference, the energies are of the lower of flat and heaped, and a positive binding is a gain.", "known_errors": "This method missed our own marks against measurements. In r²SCAN+rVV10, dimers' binding on metals had a median error of 47% (0.09 eV; always guessing the measured median gives 34%), too strong in 6 of 14, with the right sign in 10 of 11 changes over 0.1 eV. Lone atoms' binding, nearly all on metals, had a median error of 26% (0.53 eV; always guessing the measured median gives 15%), too strong in 21 of 26, with the right sign in 48 of 62 changes over 0.1 eV. Whether the flat cluster of six is the lower gave the observed wetting in 50 of 59 pairs, and wrongly said 'wets' in 9 and 'does not wet' in 0, while guessing that metals alone are wetted gets 50. No nitride, silica or passivated face was among these. A search of twice the effort from another seed, on 25 random pairs of this sort, ended over 0.1 eV lower for 8 of 129 structures and as much higher for 1 (by at most 1.2 eV, or 11% of that one's binding against free atoms). It found 6 forms that the first hadn't, and missed 3. With a denser mesh (and a metal one layer thicker) or a wider sheet, the binding per atom of 12 clusters of four against free atoms moved by at most 0.09 eV (2%). Heaped less flat moved by at most 0.11 eV (10% of its mean size), but for one case whose new search missed the lowest heap, by 2.0 eV.", "doubts": ["Some of these results are doubtful; see the notes after them."], "energies_eV": {"binding per atom, against lone adatoms": {"PBEsol": 0.36, "r²SCAN+rVV10": 0.34, "RPBE": 0.31}, "binding of the last atom, against a lone adatom": {"PBEsol": 1.05, "r²SCAN+rVV10": 1.0, "RPBE": 0.92}, "energy per atom over the bulk metal": {"PBEsol": 1.1, "r²SCAN+rVV10": 1.13, "RPBE": 1.01}, "binding per atom, against free atoms": {"PBEsol": 6.02, "r²SCAN+rVV10": 4.86, "RPBE": 4.64}}, "agreement_on_the_sign": {"binding per atom, against lone adatoms": "all 3 methods agree"}, "forms_not_found": {"heaped": "The potentials' search gave no heaped structure, so DFT tried none."}, "structures_in_PBEsol": {"surface_cell_ang": [[10.69, 0.0], [5.35, 9.26]], "flat": {"shape": "planar", "raised_atoms": 0, "distances_between_neighbours_ang": [2.42, 2.42, 2.42], "each_atom's_nearest_in_the_slab_ang": ["Rh 2.48, Rh 2.48, Rh 2.64", "Rh 2.48, Rh 2.48, Rh 2.64", "Rh 2.48, Rh 2.48, Rh 2.64"], "heights_over_the_clean_slab's_highest_atom_but_H_ang": [2.05, 2.05, 2.05], "largest_move_of_a_slab_atom_but_H_ang": 0.08, "bader_charge_e": 1.29, "atoms'_Hirshfeld_moments_muB": [0.0, 0.0, 0.0], "moment_of_the_cell_muB": 0.0, "work_function_eV": 3.92, "binding_within_the_cluster_lifted_off_and_frozen_eV": 6.24, "binding_of_that_frozen_cluster_to_the_slab_eV": 11.82, "distance_to_its_periodic_image_ang": 8.3, "atoms_from_its_middle_ang": ["Mo -1.21 0.70 0.00", "Mo 1.21 0.70 0.00", "Mo 0.00 -1.40 0.00"], "nearest_slab_atoms_ang": ["Rh 1.38 -0.80 -1.98", "Rh 0.00 1.59 -1.98", "Rh -1.37 -0.79 -1.98", "Rh 2.72 1.57 -1.99", "Rh -2.72 1.57 -1.99", "Rh 0.00 -3.14 -1.99"]}}, "lone_adatom": {"binding_against_the_free_atom_eV": {"PBEsol": 5.67, "r²SCAN+rVV10": 4.52, "RPBE": 4.33}, "in_PBEsol": {"each_atom's_nearest_in_the_slab_ang": ["Rh 2.28, Rh 2.28, Rh 2.28"], "heights_over_the_clean_slab's_highest_atom_but_H_ang": [1.64], "largest_move_of_a_slab_atom_but_H_ang": 0.16, "bader_charge_e": 0.71, "atoms'_Hirshfeld_moments_muB": [0.0], "moment_of_the_cell_muB": 0.0, "work_function_eV": 4.5}}, "free_atom's_unpaired_electrons": {"PBEsol": 6.0, "r²SCAN+rVV10": 6.0, "RPBE": 6.0}, "bulk_metal_cohesive_energy_eV": {"PBEsol": 7.12, "r²SCAN+rVV10": 5.99, "RPBE": 5.65}, "clean_slab_in_PBEsol": {"work_function_eV": 5.29}, "other_runs": "Those of the lone adatom, the clean slab and the other references are in this pair's record of two atoms, and each smaller cluster's in its own.", "notes_on_the_results": {"doubts": ["The clean slab is magnetic in r²SCAN+rVV10, which may be an artefact, and the energies there include whatever of that magnetism the metal quenches."]}, "run_times": ["search for a cluster's structures on the learned potential PET-MAD-S v1.6.0 (67 atoms): 473 s on 8 vCPUs (AMD EPYC).", "search for a cluster's structures on the learned potential PET-OMat-S v1.0.0 (67 atoms): 225 s on 8 vCPUs (AMD EPYC).", "PBEsol points of a first look at a cluster (first steps chosen on PET-MAD-S v1.6.0, corrected to them), in the DFT code, 2 runs (67 atoms): 129 to 222 s each on 8 vCPUs (AMD EPYC, Intel Xeon).", "PBEsol points of a first look at a cluster (first steps chosen on PET-OMat-S v1.0.0, corrected to them), in the DFT code, 2 runs (67 atoms): 201 to 252 s each on 8 vCPUs (Intel Xeon).", "PBEsol points that relax a cluster, with the search for lower states (first steps chosen on PET-MAD-S v1.6.0, corrected to them), in the DFT code (67 atoms): 354 s on 16 vCPUs (AMD EPYC).", "r²SCAN+rVV10 points that relax a cluster, with the search for lower states (first steps chosen on PET-MAD-S v1.6.0, corrected to them), in the DFT code (67 atoms): 713 s on 16 vCPUs (Intel Xeon).", "RPBE points that relax a cluster, with the search for lower states (first steps chosen on PET-MAD-S v1.6.0, corrected to them), in the DFT code (67 atoms): 275 s on 16 vCPUs (AMD EPYC).", "PBEsol single points of a cluster lifted off its slab, with the search for lower states, in the DFT code (3 atoms): 29 s on 8 vCPUs (AMD EPYC)."]}